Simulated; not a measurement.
{"property": "how strain changes a point defect's energies", "host": "rock-salt MgO", "formula": "MgO", "defect": "Fe on a site of Mg", "symbol": "Fe_Mg", "method": "Plane-wave PAW DFT, in a supercell of 160 sites with one k-point away from Γ, Gaussian smearing of 0.01 eV and no symmetry, at 0 K and without vibrations, dispersion or spin–orbit coupling. Each charge starts from its own lowest site, structure and spin, which a search of many sites, rebonded shapes and random moves had found in r²SCAN and HSE06, without strain. HSE06 relaxed the atoms to 0.005 eV/Å without strain, and to 0.01 at each strain of the series. DD-r²SCAN and r²SCAN each moved the atoms again, without strain. Each method has its own lattice and elastic constants, and its cutoff's middle is 510 eV in HSE06, 570 eV in DD-r²SCAN and 570 eV in r²SCAN. DD-r²SCAN is a dielectric-dependent global hybrid on r²SCAN, whose 33.3% of exact exchange is the inverse of r²SCAN's optical permittivity. G₀W₀ gives only the slope of the host's gap, on r²SCAN's orbitals and lattice and among 6×6×6 k-points. Each relaxed cell was searched for lower electronic states, with an open shell's net spin held. A strained one starts from the unstrained structure and magnetic order, so another form may come lower under strain. Dipoles come from the stress less the perfect supercell's, averaged over the defect's own symmetry. Charged formation energies have Kumagai and Oba's correction, with r²SCAN's static permittivity and its slope in the strain. Their dipoles take the band edge's own slope, in place of the program's estimated offset.", "known_error": "Against measurements, and as a share of their mean size, HSE06 missed the volumes of 12 dopants in Si, Ge, GaAs and diamond by 20% on average, the pressure shifts of 16 levels in Si, Ge, GaAs and InP by 19%, and the traceless dipoles of 6 defects in Si and diamond by 26%, with every clear sign right. Most of those levels' shifts are largely the band's own. No other host was checked, and so no oxide or nitride.", "definitions": "Strain and stress are positive in tension. The conventional cell's a lies along x and its b in the plane of x and y, and tensors are listed as xx, yy, zz, yz, xz and xy. The elastic dipole is minus the formation energy's slope in the strain, with the atoms' chemical potentials fixed. The relaxation volume is that energy's slope in the pressure, where 1 Å³ is 6.24 meV/GPa. It's the crystal's change of volume at a fixed number of sites. An atom's listed neighbours are only its nearest, and may leave out bonds that are over about a tenth longer. A charged defect's values depend on where its electrons go, and have the Fermi level tied to the valence band's top unless they name the conduction band. Where a strain splits either edge, dipoles and slopes take its mean, while the series takes the highest valence state and the lowest conduction one. Under biaxial strain the crystal is a film on the named plane with a free face, and under uniaxial stress a bar along the named direction with free sides, both by linear elasticity. Slopes are for the printed orientation under each equivalent plane or direction. The series takes at each sign the one that lowers the energy most, as if the defect could turn. Each charge is oriented and turned by itself, so the difference of two charges' printed slopes needn't be a level's.", "notes": ["By the search it can also take the charge +2, at which it wasn't strained.", "All the methods share a supercell and k-point that needn't have the host's symmetry. Where an unpaired electron has nearly equal orbitals to choose from, that can pick one or turn the dipole."], "host_crystal": {"space_group": "Fm-3m", "a_b_c_Å": {"HSE06": [4.202, 4.202, 4.202], "DD-r²SCAN": [4.166, 4.166, 4.166], "r²SCAN": [4.204, 4.204, 4.204]}, "volume_per_atom_Å3": {"HSE06": 9.27, "DD-r²SCAN": 9.04, "r²SCAN": 9.29}, "bulk_modulus_GPa": {"HSE06": 167, "DD-r²SCAN": 181, "r²SCAN": 167}, "elastic_constants_in_HSE06_GPa": {"C11": 306, "C12": 97, "C44": 155}, "band_gap_eV": {"HSE06": 6.55, "DD-r²SCAN": 8.94, "r²SCAN": 5.69}, "gap_under_pressure_meV_per_GPa": {"HSE06": 64.5, "DD-r²SCAN": 64.7, "r²SCAN": 61.2, "G₀W₀": 73.0}, "dipole_to_add_per_unit_charge_for_the_conduction_band_in_HSE06_eV": [10.8, 10.8, 10.8, 0.0, 0.0, 0.0]}, "states": [{"charge": 1, "net_spin_μB": 5, "structure_in_HSE06": {"point_group_within_0.04_Å": "m-3m", "in_words": "One Fe has 6 O at 2.05 Å, and lies on a site of Mg, which in the perfect crystal has 6 neighbours at a mean 2.10 Å. The largest moments, in μB, are 4.18 on Fe, 0.12 on O, 0.12 on O and 0.12 on O.", "nearest_atoms_Å": ["Fe 0.00 0.00 0.00", "O -2.05 0.00 0.00", "O 0.00 2.05 0.00", "O 0.00 0.00 -2.05", "O 0.00 0.00 2.05", "O 0.00 -2.05 0.00", "O 2.05 0.00 0.00"]}, "Bader_charges_and_volumes_in_HSE06": "Fe +1.89 e and 7.4 Å³; the perfect host's Mg +1.74 e and 4.5 Å³; the perfect host's O -1.74 e and 14.1 Å³", "elastic_dipole_eV": {"HSE06": [0.5, 0.5, 0.5, 0.0, 0.0, 0.0], "DD-r²SCAN": [0.6, 0.6, 0.6, 0.0, 0.0, 0.0], "r²SCAN": [0.7, 0.7, 0.7, 0.0, 0.0, 0.0]}, "relaxation_volume_Å3": {"HSE06": 0.5, "DD-r²SCAN": 0.6, "r²SCAN": 0.7}, "relaxation_volume_with_the_Fermi_level_at_the_conduction_band_Å3": {"HSE06": 10.8, "DD-r²SCAN": 10.9, "r²SCAN": 10.5}, "slopes_of_the_formation_energy": {"meV_per_%_of_biaxial_strain": {"(0 0 1), (0 1 0), (1 0 0)": {"HSE06": -7, "DD-r²SCAN": -9, "r²SCAN": -10}}, "meV_per_%_of_strain_under_uniaxial_stress": {"[1 1 0], [1 -1 0], [1 0 -1], [0 1 1], [1 0 1], [0 1 -1]": {"HSE06": -3, "DD-r²SCAN": -4, "r²SCAN": -5}}}}, {"charge": 0, "net_spin_μB": 4, "structure_in_HSE06": {"point_group_within_0.04_Å": "4/mmm", "in_words": "One Fe has 6 O at 2.10 to 2.16 Å and 12 Mg at 2.97 to 2.98 Å, and lies on a site of Mg, which in the perfect crystal has 6 neighbours at a mean 2.10 Å. The largest moments, in μB, are 3.58 on Fe.", "nearest_atoms_Å": ["Fe 0.00 0.00 0.00", "O 0.00 -2.10 0.00", "O 0.00 2.10 0.00", "O 0.00 0.00 -2.16", "O 0.00 0.00 2.16", "O 2.16 0.00 0.00", "O -2.16 0.00 0.00", "Mg -2.10 0.00 2.10", "Mg 2.10 0.00 -2.10", "Mg -2.10 0.00 -2.10", "Mg 2.10 0.00 2.10", "Mg -2.11 2.10 0.00", "Mg 0.00 2.10 2.11", "Mg 2.11 2.10 0.00", "Mg -2.11 -2.10 0.00", "Mg 0.00 -2.10 -2.11", "Mg 2.11 -2.10 0.00", "Mg 0.00 2.10 -2.11", "Mg 0.00 -2.10 2.11"]}, "Bader_charges_and_volumes_in_HSE06": "Fe +1.38 e and 8.9 Å³", "elastic_dipole_eV": {"HSE06": [2.7, 0.6, 2.7, 0.0, 0.0, 0.0], "DD-r²SCAN": [3.1, 1.0, 3.1, 0.0, 0.0, 0.0], "r²SCAN": [2.6, 0.2, 2.6, 0.0, 0.0, 0.0]}, "relaxation_volume_Å3": {"HSE06": 1.9, "DD-r²SCAN": 2.1, "r²SCAN": 1.8}, "slopes_of_the_formation_energy": {"meV_per_%_of_biaxial_strain": {"(0 0 1), (1 0 0)": {"HSE06": -16, "DD-r²SCAN": -22, "r²SCAN": -12}, "(0 1 0)": {"HSE06": -50, "DD-r²SCAN": -57, "r²SCAN": -52}}, "meV_per_%_of_strain_under_uniaxial_stress": {"[1 1 0], [1 -1 0], [0 1 1], [0 1 -1]": {"HSE06": -8, "DD-r²SCAN": -10, "r²SCAN": -6}, "[1 0 -1], [1 0 1]": {"HSE06": -24, "DD-r²SCAN": -27, "r²SCAN": -25}}}}, {"charge": -1, "net_spin_μB": 3, "structure_in_HSE06": {"point_group_within_0.04_Å": "m-3m", "in_words": "One Fe has 6 O at 2.23 Å and 12 Mg at 2.93 to 2.94 Å, and lies on a site of Mg, which in the perfect crystal has 6 neighbours at a mean 2.10 Å. The largest moments, in μB, are 2.77 on Fe.", "nearest_atoms_Å": ["Fe 0.00 0.00 0.00", "O 0.00 0.00 -2.23", "O 0.00 0.00 2.23", "O 0.00 -2.23 0.00", "O 2.23 0.00 0.00", "O -2.23 0.00 0.00", "O 0.00 2.23 0.00", "Mg -2.07 2.07 0.00", "Mg 0.00 2.07 2.07", "Mg 0.00 -2.07 -2.07", "Mg 2.07 -2.07 0.00", "Mg -2.07 0.00 -2.07", "Mg 2.07 0.00 2.07", "Mg -2.08 0.00 2.08", "Mg 2.08 2.08 0.00", "Mg -2.08 -2.08 -0.01", "Mg 2.08 0.00 -2.08", "Mg 0.00 2.08 -2.08", "Mg 0.00 -2.08 2.08"]}, "Bader_charges_and_volumes_in_HSE06": "Fe +0.74 e and 11.0 Å³", "elastic_dipole_eV": {"HSE06": [5.2, 5.2, 5.2, 0.0, 0.0, 0.0], "DD-r²SCAN": [5.7, 5.7, 5.7, 0.0, 0.0, 0.0], "r²SCAN": [4.9, 4.9, 4.9, 0.0, 0.0, 0.0]}, "relaxation_volume_Å3": {"HSE06": 5.0, "DD-r²SCAN": 5.1, "r²SCAN": 4.7}, "relaxation_volume_with_the_Fermi_level_at_the_conduction_band_Å3": {"HSE06": -5.4, "DD-r²SCAN": -5.3, "r²SCAN": -5.1}, "slopes_of_the_formation_energy": {"meV_per_%_of_biaxial_strain": {"(0 0 1), (0 1 0), (1 0 0)": {"HSE06": -71, "DD-r²SCAN": -80, "r²SCAN": -68}}, "meV_per_%_of_strain_under_uniaxial_stress": {"[1 1 0], [1 -1 0], [1 0 -1], [0 1 1], [1 0 1], [0 1 -1]": {"HSE06": -34, "DD-r²SCAN": -37, "r²SCAN": -32}}}}], "levels": [{"transition": "(+1/0)", "above_the_valence_band_eV": {"HSE06": 2.99, "DD-r²SCAN": 4.2, "r²SCAN": 2.52}, "growth_of_its_distance_from_the_valence_band_meV_per_GPa": {"HSE06": 9, "DD-r²SCAN": 10, "r²SCAN": 7}, "growth_of_its_distance_from_the_conduction_band_meV_per_GPa": {"HSE06": 55, "DD-r²SCAN": 55, "r²SCAN": 54}}, {"transition": "(0/-1)", "above_the_valence_band_eV": {"HSE06": 6.0, "DD-r²SCAN": 7.54, "r²SCAN": 5.06}, "growth_of_its_distance_from_the_valence_band_meV_per_GPa": {"HSE06": 19, "DD-r²SCAN": 18, "r²SCAN": 18}, "growth_of_its_distance_from_the_conduction_band_meV_per_GPa": {"HSE06": 45, "DD-r²SCAN": 46, "r²SCAN": 43}}], "agreement_of_the_methods": "Each of the defect's volumes and slopes has 3 methods. Of the 15 that aren't close to zero, they agree on every sign, and their range is a median 11% of the largest size. They agree on the order of the charges' volumes.", "series_in_HSE06": {"hydrostatic_pressure": {"volume_change_%": [-1.5, 0.0, 1.5], "pressure_GPa": [2.59, 0.0, -2.42], "band_gap_eV": [6.718, 6.554, 6.395], "charge_+1": {"change_in_formation_energy_meV": [9, 0, -7], "the_same_at_the_conduction_band_meV": [173, 0, -167], "mean_distance_from_Fe_to_its_6_nearest_O_Å": [2.039, 2.046, 2.054]}, "charge_0": {"change_in_formation_energy_meV": [31, 0, -29], "mean_distance_from_Fe_to_its_6_nearest_O_Å": [2.128, 2.138, 2.148]}, "charge_-1": {"change_in_formation_energy_meV": [78, 0, -77], "mean_distance_from_Fe_to_its_6_nearest_O_Å": [2.213, 2.225, 2.237]}, "(+1/0)_above_the_valence_band_eV": [3.012, 2.99, 2.968], "(0/-1)_above_the_valence_band_eV": [6.051, 6.004, 5.956]}, "biaxial_strain_on_(0 0 1)_unless_another_is_named": {"strain_%": [-2.0, -1.0, 0.0, 1.0, 2.0], "stress_GPa": [-7.76, -3.63, 0.0, 3.2, 6.02], "volume_change_per_unit_strain": 1.36, "band_gap_eV": [6.792, 6.671, 6.554, 6.392, 6.232], "rise_of_the_valence_top_beyond_its_mean_slope_meV": [51, 29, 0, 15, 28], "charge_+1": {"change_in_formation_energy_meV": [68, 36, 0, 8, 15], "the_same_at_the_conduction_band_meV": [306, 153, 0, -154, -308], "mean_distance_from_Fe_to_its_6_nearest_O_Å": [2.033, 2.04, 2.046, 2.053, 2.059]}, "charge_0": {"plane": ["(0 0 1)", "(0 0 1)", null, "(0 1 0)", "(0 1 0)"], "change_in_formation_energy_meV": [39, 18, 0, -49, -96], "mean_distance_from_Fe_to_its_6_nearest_O_Å": [2.121, 2.13, 2.138, 2.148, 2.158]}, "charge_-1": {"change_in_formation_energy_meV": [80, 39, 0, -88, -179], "mean_distance_from_Fe_to_its_6_nearest_O_Å": [2.204, 2.214, 2.225, 2.236, 2.248]}, "(+1/0)_above_the_valence_band_eV": [2.961, 2.971, 2.99, 2.932, 2.878], "(0/-1)_above_the_valence_band_eV": [6.044, 6.025, 6.004, 5.965, 5.921]}, "uniaxial_stress_along_[1 1 0]_unless_another_is_named": {"strain_%": [-1.0, 0.0, 1.0], "stress_GPa": [-3.36, 0.0, 3.15], "volume_change_per_unit_strain": 0.65, "band_gap_eV": [6.59, 6.554, 6.438], "rise_of_the_valence_top_beyond_its_mean_slope_meV": [33, 0, 45], "charge_+1": {"change_in_formation_energy_meV": [36, 0, 42], "the_same_at_the_conduction_band_meV": [72, 0, -75], "mean_distance_from_Fe_to_its_6_nearest_O_Å": [2.043, 2.046, 2.05]}, "charge_0": {"direction": ["[1 1 0]", null, "[1 0 -1]"], "change_in_formation_energy_meV": [7, 0, -25], "mean_distance_from_Fe_to_its_6_nearest_O_Å": [2.134, 2.138, 2.143]}, "charge_-1": {"change_in_formation_energy_meV": [-2, 0, -80], "mean_distance_from_Fe_to_its_6_nearest_O_Å": [2.22, 2.225, 2.23]}, "(+1/0)_above_the_valence_band_eV": [2.96, 2.99, 2.923], "(0/-1)_above_the_valence_band_eV": [5.995, 6.004, 5.948]}}, "run_times": ["HSE06 relaxation and search for lower states of the perfect supercell, in the DFT code (160 atoms): 27 s on one H100.", "HSE06 relaxation and search for lower states, in the DFT code, 3 runs (160 atoms): 30 to 61 s each on one H100.", "HSE06 relaxations and searches for lower states under strain of the perfect supercell, in the DFT code (160 atoms): 40 s on one H100.", "HSE06 relaxations and searches for lower states under strain of the perfect supercell, in the DFT code, 4 runs (160 atoms): 38 to 82 s each on one H200.", "HSE06 relaxations and searches for lower states under strain, in the DFT code, 3 runs (160 atoms): 192 to 437 s each on one H100.", "DD-r²SCAN relaxation and search for lower states of the perfect supercell, in the DFT code (160 atoms): 33 s on one H200.", "DD-r²SCAN relaxation and search for lower states, in the DFT code, 3 runs (160 atoms): 38 to 87 s each on one H100.", "r²SCAN relaxation and search for lower states of the perfect supercell, in the DFT code (160 atoms): 104 s on 8 vCPUs (AMD EPYC).", "r²SCAN relaxation and search for lower states, in the DFT code, 3 runs (160 atoms): 244 to 574 s each on 8 vCPUs (Intel Xeon)."]}